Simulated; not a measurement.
{"material": "R-3 CaSnO₃(01-12) on R-3m RbSmO₂(0001)", "family": "junctions of semiconductors and insulators", "design": {"substrate": "RbSmO2", "film": "CaSnO3 R-3", "fit": 1}, "method": "One abrupt interface between two stoichiometric slabs in vacuum, at 0 K, with the film strained to the substrate. Indices are on the axes of each space group's standard setting. Each crystal was relaxed beforehand in r²SCAN+rVV10 in VASP. The learned potential PET-MAD ranked its faces and endings, and with D3 chose the arrangement, and but for magnetic metals and some other magnets set the film's thinning and inner displacements and each slab's far face, which DFT holds as they are. r²SCAN+rVV10 in our DFT code (PAW, 480 eV, dipole correction) relaxed up to 6 Å on each side of the interface, and the same atoms of each slab alone, for up to three pairs of endings. The values are those of the pair with the highest work of separation less the cost of its two cuts, which is the potential's less what the bare slabs gain in DFT. Band edges are those of the unstrained bulk crystals in HSE06, plus any spin–orbit shift from r²SCAN in VASP, lined up by the atoms' potentials in each slab's middle, and followed to the interface along any field there.", "check_against_measurements": {"summary": "The valence offsets were compared with published measurements on 103 pairs, whatever face was measured, and the conduction offsets on 40, many of them derived from measured gaps. They were 0.91 and 0.93 eV off (root mean square). Half of the valence offsets were within 0.38 eV, but 19 missed by over 1 eV, and the worst by 3.9 eV. Sorted afterwards, those with a face that is said to be made neutral by a partly filled plane, or with a warning of a field, did no better than predicting no change, and those with a gap of over 6 eV were about 1.2 eV off. The work and the dipole are unchecked. About a fifth of the library was added after this comparison: most of its magnets, ordered alloys and semimetals, every crystal of over 24 atoms, and those with Pr, Nd or a noble gas.", "properties": {"valence offset": {"bar": "missed, with a mean error in a change of 0.92 eV, against a bar of 0.35 and 1.76 for predicting no change", "least_change_taken_as_resolved": "0.95 eV"}, "conduction offset": {"bar": "missed, with a mean error in a change of 0.70 eV, against a bar of 0.35 and 1.42 for predicting no change", "least_change_taken_as_resolved": "0.95 eV"}}}, "known_limit": "Where our DFT code holds a lanthanide's 4f shell in the core, it uses pslibrary's PAW files with an added f projector. That projector was set by agreement with VASP, so a repeat in VASP isn't wholly independent. Our DFT code often warns that a k-mesh, which is shifted off Γ, lacks the crystal's symmetry. For 107 bulk crystals with that warning, the HSE06 gaps were within 0.1 eV of VASP's. Its effect on the slabs is untested.", "warnings": ["The 4f electrons of Sm are held in the core, as for a trivalent atom, by pslibrary's PAW files with an added f projector that was set by agreement with VASP.", "Nothing tests how far the two crystals would react in time, or whether this interface could be grown. Other faces, endings or oxygen contents can give very different values."], "caution": "Some of these results are doubtful; see the notes after them.", "substrate": {"formula": "RbSmO2", "space_group": "R-3m", "lattice_lengths_A": [3.572, 3.572, 19.51], "face": "(0001)", "cells_in_the_ending": 2, "outer_planes_before_relaxing": "Rb, O₂ at 2.1 Å", "on_the_relaxed_bare_face": "each element's outermost atom lies at a depth of 0.0 Å for Rb, 1.7 Å for O and 2.9 Å for Sm", "hse06_gap_eV": 4.88, "r2scan_rvv10_gap_without_spin_orbit_coupling_eV": 3.89, "spin_orbit_coupling_included": true, "bare_ionisation_energy_eV": 2.38, "bare_electron_affinity_eV": -2.51}, "film": {"formula": "CaSnO3", "space_group": "R-3", "lattice_lengths_A": [5.504, 5.504, 15.254], "face": "(01-12)", "cells_in_the_ending": 1, "outer_planes_before_relaxing": "O₂, CaSn at 0.5 Å, O₂ at 1.3 Å, CaSnO at 2.2 Å", "on_the_relaxed_bare_face": "each element's outermost atom lies at a depth of 0.0 Å for O, 0.3 Å for Ca and 0.6 Å for Sn", "note": "The lattice lengths are the unstrained crystal's, and the bare levels the strained film's.", "hse06_gap_eV": 4.8, "r2scan_rvv10_gap_without_spin_orbit_coupling_eV": 3.74, "spin_orbit_coupling_included": true, "bare_ionisation_energy_eV": 7.04, "bare_electron_affinity_eV": 2.24}, "fit": "2 cells of CaSnO₃(01-12) on 6 of RbSmO₂(0001), with [01-1-1] along [1-100], in 66.3 Å² and 172 atoms; the film is strained by +3.2% and −2.6% in the plane and +0.3% along its normal", "values": {"valence_offset_eV": -3.78, "conduction_offset_eV": -3.86, "work_of_separation_J_per_m2": 0.26, "shortest_distance_across_A": 3.13, "interface_dipole_eV": 0.88, "alignment": "staggered (type II), with the lower conduction edge in CaSnO₃ and the higher valence edge in RbSmO₂"}, "standard_errors": {}, "definitions": {"valence_offset_eV": "The film's valence edge less the substrate's.", "conduction_offset_eV": "The film's conduction edge less the substrate's.", "work_of_separation_J_per_m2": "The energy to part the interface into two relaxed slabs, with the film still strained.", "shortest_distance_across_A": "The shortest distance between an atom of the substrate and one of the film.", "interface_dipole_eV": "How far joining raises the film's levels against the substrate's, from where a common vacuum level puts them."}, "search": ["the learned potential PET-MAD, with D3's dispersion, relaxed 32 placings, and has a work of separation of 0.40 J/m² for this one", "RbSmO₂(0001) is made neutral by a partly filled outer plane, and ends, before relaxing and in 2 cells of its face, in Rb, O₂ at 2.1 Å", "CaSnO₃ ends, before relaxing and in one cell of its face, in O₂, CaSn at 0.5 Å, O₂ at 1.3 Å, CaSnO at 2.2 Å", "the potential has no spin, and was given Y in place of Sm"], "other_endings": [], "bonding": "shortest distance across 3.13 Å (O–Rb, the film's atom first); contacts within 1.17 times their covalent radii and 0.7 Å of both atoms' shortest: O–Rb 4.5 per nm² at 3.13–3.26 Å, Sn–Rb 4.5 per nm² at 3.38–3.76 Å, Ca–Rb 1.5 per nm² at 4.07 Å", "structure": {"cell_A": [[-5.358, -3.093, 0.0], [5.358, -9.28, 0.0], [0.0, 0.0, 53.76]], "symbols": "Rb O O Sm Sm O O Rb Rb O O Sm Sm O O Rb Rb O O Sm Sm O O Rb Rb O O Sm Sm O O Rb Rb O O Sm Sm O O Rb Rb O O Sm Sm O O Rb Rb O O Sm Sm O O Rb Rb O O Sm Sm O O Rb Rb O O Sm Sm O O Rb O O Ca Sn O O Sn Ca O O O O Ca Sn O O Sn Ca O O O O Ca Sn O O Sn Ca O O O O Ca Sn O O Sn Ca O O O O Ca Sn O O Sn Ca O O O O Ca Sn O O Sn Ca O O O O Ca Sn O O Sn Ca O O O O Ca Sn O O Sn Ca O O O O Ca Sn O O Sn Ca O O O O Ca Sn O O Sn Ca O O", "substrate_atoms": 72, "positions_from_the_learned_potential_A": [[-0.13, -6.27, 6.73], [-1.74, -7.19, 8.67], [1.71, -7.26, 8.54], [1.8, -5.15, 9.62], [-0.02, -8.26, 9.75], [0.02, -6.17, 10.84], [3.53, -6.21, 10.79], [1.79, -7.22, 12.88], [-1.79, -7.22, 12.88], [0.0, -8.25, 14.95], [1.79, -5.16, 14.95], [3.57, -6.19, 16.13], [0.0, -6.19, 16.13], [1.79, -7.22, 17.31], [-1.79, -7.22, 17.31], [1.79, -5.16, 19.38], [0.0, -8.25, 19.38], [-0.02, -6.2, 21.34], [-1.76, -9.26, 21.4], [-1.81, -7.23, 22.61], [1.8, -7.21, 22.5], [1.74, -5.18, 23.55], [0.06, -8.22, 23.65], [0.06, -6.16, 25.56], [-1.92, -3.17, 6.73], [-3.53, -4.1, 8.67], [-0.08, -4.17, 8.54], [0.01, -2.06, 9.62], [-1.81, -5.17, 9.75], [-1.76, -3.08, 10.84], [1.74, -3.12, 10.79], [0.0, -4.12, 12.88], [-3.57, -4.12, 12.88], [-1.79, -5.16, 14.95], [0.0, -2.06, 14.95], [1.79, -3.09, 16.13], [-1.79, -3.09, 16.13], [-0.0, -4.12, 17.31], [-3.57, -4.12, 17.31], [0.0, -2.06, 19.38], [-1.79, -5.16, 19.38], [-1.81, -3.1, 21.33], [-3.54, -6.17, 21.39], [-3.58, -4.14, 22.61], [0.02, -4.13, 22.48], [-0.04, -2.08, 23.52], [-1.72, -5.11, 23.64], [-1.61, -2.93, 25.47], [1.66, -9.36, 6.73], [0.04, -10.29, 8.67], [3.5, -10.35, 8.54], [3.58, -8.24, 9.62], [1.77, -11.35, 9.75], [1.81, -9.27, 10.84], [5.32, -9.3, 10.79], [3.57, -10.31, 12.88], [0.0, -10.31, 12.88], [1.79, -11.34, 14.95], [3.57, -8.25, 14.95], [5.36, -9.28, 16.13], [1.79, -9.28, 16.13], [3.57, -10.31, 17.31], [-0.0, -10.31, 17.31], [3.57, -8.25, 19.38], [1.79, -11.34, 19.38], [1.76, -9.29, 21.34], [0.03, -12.35, 21.38], [-0.03, -10.33, 22.6], [3.58, -10.3, 22.46], [3.52, -8.29, 23.55], [1.85, -11.3, 23.64], [1.83, -9.29, 25.51], [-0.69, -6.32, 47.03], [2.39, -5.75, 46.78], [-0.62, -8.52, 46.75], [3.27, -9.58, 46.39], [4.13, -7.76, 45.93], [1.54, -8.58, 45.71], [2.47, -6.87, 45.0], [-1.82, -6.19, 44.88], [0.73, -5.87, 44.57], [-1.47, -8.44, 44.46], [2.87, -7.41, 43.05], [0.63, -9.96, 42.78], [0.39, -4.98, 42.57], [-1.13, -8.95, 42.5], [-0.26, -7.23, 41.79], [2.5, -4.99, 41.63], [-1.97, -6.35, 40.93], [1.84, -7.22, 40.8], [-1.06, -9.99, 40.64], [2.08, -9.45, 40.39], [-1.59, -6.88, 38.98], [1.55, -6.33, 38.72], [-1.35, -9.1, 38.57], [2.46, -9.98, 38.43], [3.34, -8.24, 37.73], [0.74, -9.1, 37.58], [1.63, -7.37, 36.88], [-2.6, -6.69, 36.74], [-0.14, -6.37, 36.59], [3.0, -5.83, 36.33], [2.0, -7.9, 34.93], [-0.22, -10.44, 34.67], [-0.44, -5.48, 34.51], [3.38, -6.35, 34.38], [-1.1, -7.71, 33.68], [1.66, -5.48, 33.52], [-2.82, -6.85, 32.84], [1.01, -7.72, 32.78], [3.46, -7.39, 32.52], [1.19, -9.93, 32.23], [-2.49, -7.38, 30.85], [0.68, -6.83, 30.73], [3.22, -6.53, 30.46], [1.59, -10.48, 30.31], [2.52, -8.77, 29.55], [-0.07, -9.6, 29.35], [0.79, -7.77, 28.94], [2.01, -4.21, 28.62], [-1.01, -6.95, 28.51], [1.98, -6.4, 28.15], [1.99, -10.96, 47.03], [-0.29, -1.11, 46.78], [-3.29, -3.88, 46.75], [0.59, -4.94, 46.39], [1.45, -3.12, 45.93], [-1.14, -3.94, 45.71], [-0.2, -2.23, 45.0], [0.86, -10.83, 44.88], [-1.95, -1.23, 44.57], [-4.15, -3.8, 44.46], [0.2, -2.77, 43.05], [-2.05, -5.32, 42.78], [3.07, -9.62, 42.57], [-3.81, -4.31, 42.5], [-2.93, -2.59, 41.79], [-0.17, -0.35, 41.63], [0.71, -10.99, 40.93], [-0.84, -2.58, 40.8], [-3.74, -5.35, 40.64], [-0.6, -4.81, 40.39], [1.09, -11.52, 38.98], [-1.13, -1.69, 38.72], [-4.03, -4.46, 38.57], [-0.22, -5.34, 38.43], [0.66, -3.6, 37.73], [-1.94, -4.46, 37.58], [-1.05, -2.73, 36.88], [0.08, -11.33, 36.74], [-2.82, -1.73, 36.59], [0.32, -1.18, 36.33], [-0.68, -3.26, 34.93], [-2.89, -5.8, 34.67], [2.24, -10.12, 34.51], [0.7, -1.71, 34.38], [-3.78, -3.07, 33.68], [-1.02, -0.84, 33.52], [-0.14, -11.49, 32.84], [-1.67, -3.09, 32.78], [0.78, -2.75, 32.53], [-1.49, -5.29, 32.24], [0.2, -12.01, 30.84], [-2.0, -2.17, 30.74], [0.54, -1.89, 30.48], [-1.09, -5.85, 30.33], [-0.16, -4.15, 29.6], [-2.75, -4.96, 29.38], [-1.88, -3.14, 28.97], [4.73, -8.87, 28.61], [-3.65, -2.3, 28.49], [-0.64, -1.79, 28.2]], "relaxed_positions_A": [[-0.13, -6.27, 6.73], [-1.74, -7.19, 8.67], [1.71, -7.26, 8.54], [1.8, -5.15, 9.62], [-0.02, -8.26, 9.75], [0.02, -6.17, 10.84], [3.53, -6.21, 10.79], [1.79, -7.22, 12.88], [-1.79, -7.22, 12.88], [0.0, -8.25, 14.95], [1.79, -5.16, 14.95], [3.57, -6.19, 16.13], [0.0, -6.19, 16.13], [1.79, -7.22, 17.31], [-1.79, -7.22, 17.31], [1.79, -5.16, 19.38], [0.0, -8.25, 19.38], [-0.03, -6.22, 21.42], [-1.75, -9.27, 21.49], [-1.81, -7.23, 22.73], [1.79, -7.22, 22.57], [1.72, -5.18, 23.72], [0.08, -8.22, 23.85], [0.09, -6.16, 25.64], [-1.92, -3.17, 6.73], [-3.53, -4.1, 8.67], [-0.08, -4.17, 8.54], [0.01, -2.06, 9.62], [-1.81, -5.17, 9.75], [-1.76, -3.08, 10.84], [1.74, -3.12, 10.79], [0.0, -4.12, 12.88], [-3.57, -4.12, 12.88], [-1.79, -5.16, 14.95], [0.0, -2.06, 14.95], [1.79, -3.09, 16.13], [-1.79, -3.09, 16.13], [0.0, -4.12, 17.31], [-3.57, -4.12, 17.31], [0.0, -2.06, 19.38], [-1.79, -5.16, 19.38], [-1.83, -3.12, 21.41], [-3.53, -6.17, 21.48], [-3.58, -4.14, 22.71], [0.01, -4.13, 22.53], [-0.06, -2.09, 23.69], [-1.71, -5.11, 23.83], [-1.6, -2.96, 25.56], [1.66, -9.36, 6.73], [0.04, -10.29, 8.67], [3.5, -10.35, 8.54], [3.58, -8.24, 9.62], [1.77, -11.35, 9.75], [1.81, -9.27, 10.84], [5.32, -9.3, 10.79], [3.57, -10.31, 12.88], [0.0, -10.31, 12.88], [1.79, -11.34, 14.95], [3.57, -8.25, 14.95], [5.36, -9.28, 16.13], [1.79, -9.28, 16.13], [3.57, -10.31, 17.31], [0.0, -10.31, 17.31], [3.57, -8.25, 19.38], [1.79, -11.34, 19.38], [1.74, -9.3, 21.42], [0.04, -12.34, 21.48], [-0.02, -10.32, 22.72], [3.57, -10.3, 22.52], [3.51, -8.3, 23.74], [1.87, -11.29, 23.84], [1.88, -9.27, 25.62], [-0.7, -6.32, 46.99], [2.39, -5.76, 46.75], [-0.62, -8.52, 46.72], [3.26, -9.59, 46.36], [4.13, -7.77, 45.9], [1.54, -8.58, 45.67], [2.47, -6.87, 44.97], [-1.82, -6.2, 44.85], [0.72, -5.88, 44.54], [-1.48, -8.44, 44.43], [2.87, -7.42, 43.02], [0.62, -9.97, 42.74], [0.39, -4.99, 42.54], [-1.14, -8.96, 42.46], [-0.26, -7.23, 41.76], [2.5, -5.0, 41.6], [-1.98, -6.36, 40.9], [1.83, -7.23, 40.77], [-1.07, -10.0, 40.61], [2.07, -9.45, 40.35], [-1.6, -6.89, 38.95], [1.54, -6.34, 38.69], [-1.36, -9.11, 38.53], [2.45, -9.98, 38.4], [3.33, -8.25, 37.7], [0.74, -9.11, 37.54], [1.62, -7.37, 36.85], [-2.61, -6.7, 36.71], [-0.15, -6.38, 36.56], [2.99, -5.83, 36.3], [2.0, -7.9, 34.89], [-0.22, -10.45, 34.64], [-0.44, -5.49, 34.48], [3.37, -6.36, 34.35], [-1.11, -7.72, 33.65], [1.65, -5.48, 33.49], [-2.82, -6.85, 32.78], [1.01, -7.73, 32.72], [3.46, -7.39, 32.5], [1.2, -9.94, 32.22], [-2.48, -7.37, 30.82], [0.66, -6.86, 30.71], [3.21, -6.52, 30.4], [1.6, -10.47, 30.28], [2.54, -8.77, 29.55], [-0.06, -9.59, 29.35], [0.81, -7.78, 28.9], [2.03, -4.17, 28.49], [-0.99, -6.94, 28.49], [2.04, -6.38, 28.24], [1.98, -10.96, 46.99], [-0.29, -1.12, 46.75], [-3.3, -3.88, 46.72], [0.58, -4.95, 46.36], [1.45, -3.13, 45.9], [-1.14, -3.94, 45.67], [-0.21, -2.23, 44.97], [0.86, -10.84, 44.85], [-1.96, -1.24, 44.54], [-4.16, -3.8, 44.43], [0.19, -2.77, 43.02], [-2.06, -5.33, 42.74], [3.07, -9.63, 42.54], [-3.82, -4.32, 42.46], [-2.94, -2.59, 41.76], [-0.18, -0.36, 41.6], [0.7, -11.0, 40.9], [-0.84, -2.59, 40.77], [-3.75, -5.36, 40.61], [-0.61, -4.81, 40.35], [1.08, -11.53, 38.95], [-1.14, -1.7, 38.69], [-4.04, -4.47, 38.53], [-0.23, -5.34, 38.4], [0.66, -3.61, 37.7], [-1.94, -4.47, 37.54], [-1.06, -2.73, 36.85], [0.07, -11.34, 36.71], [-2.83, -1.74, 36.56], [0.31, -1.19, 36.3], [-0.68, -3.26, 34.89], [-2.9, -5.81, 34.64], [2.24, -10.13, 34.48], [0.69, -1.72, 34.35], [-3.79, -3.08, 33.65], [-1.02, -0.84, 33.49], [-0.15, -11.49, 32.78], [-1.67, -3.1, 32.72], [0.78, -2.75, 32.51], [-1.48, -5.3, 32.23], [0.2, -12.01, 30.82], [-2.02, -2.2, 30.73], [0.53, -1.87, 30.41], [-1.08, -5.84, 30.29], [-0.14, -4.14, 29.57], [-2.74, -4.95, 29.37], [-1.87, -3.14, 28.93], [4.73, -8.82, 28.49], [-3.65, -2.29, 28.49], [-0.61, -1.75, 28.27]], "largest_force_eV_per_A": 0.024}, "notes_on_the_results": {"warnings": ["Alone, the slab of RbSmO₂ has states deep in its gap, as a face that isn't fully reconstructed does. Its bare levels, the dipole and the work may therefore be far from a real surface's, and so may the line-up where the crystals hardly bond."]}, "run_times": ["structure search with the learned potential PET-MAD and D3 (172 atoms): 341 s on 16 vCPUs (Intel Xeon).", "r²SCAN+rVV10 potentials and edges of a bulk crystal in our DFT code, 2 runs (4 to 10 atoms): 6 s each on 16 vCPUs (AMD EPYC, Intel Xeon).", "HSE06 band edges of a bulk crystal in our DFT code (4 atoms): 40 s on 16 vCPUs (AMD EPYC).", "HSE06 band edges of a bulk crystal in our DFT code (10 atoms): 25 s on 16 vCPUs (Intel Xeon).", "r²SCAN+rVV10 relaxation of a slab in our DFT code, 3 runs (72 to 172 atoms): 124 to 732 s each on 16 vCPUs (Intel Xeon).", "r²SCAN+rVV10 single point of a slab in our DFT code, 3 runs (72 to 172 atoms): 65 to 895 s each on 16 vCPUs (Intel Xeon)."]}